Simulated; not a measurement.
{"material": "amorphous Si₆₆La₃₄ oxynitride with 6% N", "family": "silicate, aluminate and oxynitride glasses", "design": {"Al": 0, "Mg": 0, "Sr": 0, "La": 34, "Y": 0, "Sc": 0, "Ta": 0, "Ti": 0, "nitrogen": 6}, "nominal_atomic_percent": {"Si": 23.77, "La": 12.24, "O": 60.15, "N": 3.84}, "method": "One small cell of this glass, which a learned potential quenched from the melt. r²SCAN in the DFT code relaxed the atoms without spin, in a cell whose volume the potential had set, and HSE06 was run on the result. A gap lies between a cell's highest filled and lowest empty levels at Γ, so tail and defect states count. The formation energy is from the elements' crystals and O₂ and N₂ molecules, with no correction. The quench is many orders of magnitude faster than any real melt's, and the glass has no hydrogen or pores, so a deposited film may be denser or lighter. This composition may crystallise, unmix or lose nitrogen when it is really melted.", "check_against_measurements": "None of these values has been checked against measurements.", "atoms_in_the_cell": {"La": 9, "N": 3, "O": 47, "Si": 19}, "shows_crystalline_order": false, "formation_energy_ev_per_atom": -3.066, "r2scan_gap_ev": 3.724, "hse06_gap_ev": 4.961, "relaxation": {"converged": true, "steps": 11, "energy_change_ev": -0.148, "largest_force_left_ev_per_angstrom": 0.055}, "structure_from_the_learned_potential": {"cubic_cell_side_angstrom": 10.446, "positions_angstrom": {"La": [[2.012, 0.611, 9.743], [4.105, 2.549, 6.932], [0.791, 0.045, 3.084], [6.543, 5.072, 4.142], [7.252, 1.045, 5.895], [8.385, 5.582, 0.886], [8.215, 7.389, 7.764], [1.964, 5.383, 9.238], [4.585, 0.577, 3.367]], "N": [[4.088, 2.887, 2.089], [3.755, 5.598, 2.91], [2.321, 8.088, 3.119]], "O": [[0.129, 6.544, 2.717], [9.765, 6.472, 5.419], [3.008, 3.672, 4.627], [1.764, 6.617, 0.658], [5.608, 2.778, 10.166], [4.527, 7.389, 4.758], [7.711, 2.889, 8.485], [4.162, 4.96, 0.285], [3.303, 7.038, 8.43], [6.939, 6.991, 5.622], [7.71, 2.844, 4.449], [4.305, 9.303, 9.381], [2.543, 0.325, 4.758], [3.214, 9.274, 6.955], [9.674, 8.614, 4.144], [8.684, 9.779, 1.259], [5.85, 1.199, 7.99], [5.497, 8.219, 7.242], [0.559, 4.199, 5.718], [5.206, 1.764, 5.106], [8.551, 9.36, 6.583], [10.391, 5.849, 7.848], [3.043, 2.838, 9.806], [5.936, 9.725, 1.176], [9.553, 0.572, 4.814], [7.628, 3.826, 2.135], [7.375, 5.491, 8.855], [10.444, 9.958, 9.566], [7.265, 1.167, 2.432], [0.469, 8.75, 1.355], [8.199, 6.402, 3.268], [4.403, 7.588, 0.942], [5.958, 4.11, 6.879], [2.736, 4.437, 7.096], [3.389, 10.145, 1.194], [1.533, 3.818, 2.55], [10.259, 4.002, 0.534], [7.413, 0.91, 10.162], [9.73, 2.36, 2.673], [2.114, 1.087, 7.312], [1.07, 1.579, 1.198], [0.751, 9.431, 6.154], [6.035, 9.554, 4.912], [2.253, 6.147, 5.085], [8.979, 7.731, 10.081], [8.47, 4.605, 6.609], [6.174, 5.896, 1.76]], "Si": [[1.319, 7.428, 1.953], [3.109, 3.956, 2.967], [9.973, 5.213, 6.442], [9.712, 9.585, 5.508], [4.618, 6.053, 1.456], [9.538, 6.994, 3.895], [6.597, 1.925, 9.21], [2.148, 10.281, 6.27], [9.742, 9.037, 0.213], [3.164, 6.917, 3.953], [0.426, 3.021, 1.638], [2.132, 4.65, 5.633], [5.759, 8.102, 5.58], [8.118, 2.543, 2.932], [4.487, 9.14, 0.568], [7.297, 4.308, 7.746], [7.32, 0.164, 1.13], [4.04, 8.368, 8.012], [4.21, 3.279, 0.43]]}}, "structure_relaxed_by_dft": {"cubic_cell_side_angstrom": 10.446, "positions_angstrom": {"La": [[1.992, 0.621, 9.774], [4.074, 2.556, 6.972], [0.649, 0.122, 3.097], [6.511, 5.087, 4.138], [7.188, 1.051, 5.932], [8.352, 5.523, 0.829], [8.347, 7.381, 7.781], [2.004, 5.427, 9.278], [4.491, 0.484, 3.405]], "N": [[4.028, 2.875, 2.091], [3.714, 5.624, 2.855], [2.435, 8.164, 3.123]], "O": [[0.228, 6.62, 2.839], [9.783, 6.488, 5.507], [3.048, 3.726, 4.624], [1.725, 6.629, 0.711], [5.636, 2.771, 10.24], [4.646, 7.322, 4.7], [7.718, 2.911, 8.545], [4.195, 4.954, 0.279], [3.262, 7.095, 8.384], [7.02, 7.001, 5.638], [7.621, 2.823, 4.4], [4.3, 9.341, 9.294], [2.426, 0.387, 4.743], [3.231, 9.242, 6.8], [9.586, 8.603, 4.205], [8.69, 9.755, 1.264], [5.829, 1.253, 8.016], [5.498, 8.211, 7.209], [0.618, 4.234, 5.689], [5.122, 1.656, 5.146], [8.511, 9.409, 6.641], [10.413, 5.801, 7.887], [3.08, 2.841, 9.778], [5.948, 9.676, 1.11], [9.492, 0.581, 4.826], [7.522, 3.759, 2.033], [7.385, 5.502, 8.8], [10.429, 9.926, 9.566], [7.227, 1.118, 2.408], [0.503, 8.799, 1.397], [8.29, 6.268, 3.295], [4.391, 7.573, 0.827], [6.02, 4.045, 6.827], [2.76, 4.47, 7.111], [3.424, 10.157, 1.11], [1.485, 3.836, 2.583], [10.233, 4.021, 0.555], [7.429, 0.884, 10.141], [9.662, 2.359, 2.659], [2.14, 1.034, 7.354], [1.056, 1.607, 1.238], [0.702, 9.454, 6.172], [6.044, 9.537, 4.896], [2.316, 6.213, 5.102], [9.036, 7.678, 10.128], [8.537, 4.514, 6.612], [6.169, 5.98, 1.811]], "Si": [[1.372, 7.484, 2.005], [3.08, 3.975, 2.954], [10.013, 5.179, 6.463], [9.657, 9.598, 5.544], [4.626, 6.071, 1.426], [9.56, 6.971, 3.96], [6.6, 1.942, 9.245], [2.111, 10.287, 6.258], [9.768, 9.009, 0.237], [3.225, 6.941, 3.943], [0.389, 3.044, 1.661], [2.186, 4.706, 5.64], [5.823, 8.083, 5.569], [8.037, 2.523, 2.882], [4.494, 9.136, 0.476], [7.327, 4.288, 7.724], [7.315, 0.126, 1.105], [4.034, 8.389, 7.936], [4.213, 3.272, 0.445]]}}, "run_times": ["a learned potential's quench at 7 K/ps in LAMMPS, 4 melts to a run, 4 runs (397 to 400 atoms): 3,238 to 4,984 s each on 4 vCPUs (AMD EPYC).", "a learned potential's quench of 6 small cells in LAMMPS (78 atoms): 182 s on 4 vCPUs (AMD EPYC).", "r²SCAN relaxation, 6 runs (78 to 83 atoms): 31 to 148 s each on 16 vCPUs (AMD EPYC, Intel Xeon).", "r²SCAN single point, 6 runs (78 to 83 atoms): 9 to 14 s each on 16 vCPUs (AMD EPYC, Intel Xeon).", "HSE06 single point, 6 runs (78 to 83 atoms): 15 to 27 s each on 16 vCPUs (AMD EPYC, Intel Xeon)."]}